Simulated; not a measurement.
{"series": "Ordered monolayers: R = 12,12,12-trifluorododecyl; bare GaN(10-10); 3.04 molecules per nm²", "what_changes": "the head", "about": "These values are gathered from the members' own records, and the series may have further members that aren't given here. A pair of members is compared in the methods that have both. The methods disagree on it if two put it in opposite orders, each by more than any stated margin, and it's otherwise too close to tell if one is within that margin. Signs are counted likewise. A percentage is null where the mean size is within the margin. Agreement between methods doesn't show that they're right.", "quantities": [{"quantity": "the energy of the equation, per molecule, in eV", "methods_and_checks": ["Plane-wave PAW DFT in VASP 6.6.1, at 0 K with no vibrations. rev-vdW-DF2 relaxed the structures, and r²SCAN+rVV10, optB88-vdW and BEEF-vdW are single points on those. These calculations missed our marks against measured monolayers, as their changes of work function are off by 69 to 87%, mostly too negative, and their energies are unchecked. A second, harder search of 55 random layers found a packing over 0.1 eV lower for 3 of them, by up to 0.3 eV (16%). It moved their changes of work function, which depend strongly on the packing, by about 0.14 eV (12%) on average, and by up to 1.6 eV."], "members": [{"member": "R–COOH → RCOO* + H*", "rev-vdW-DF2": -4.35, "r²SCAN+rVV10": -4.67, "optB88-vdW": -4.9, "BEEF-vdW": -4.01}, {"member": "R–PO(OH)₂ → RPO₃H* + H*", "note": "Protons moved as it relaxed. In each cell the molecules have given 2 to the face, where by the equation they give 1. The values are of the relaxed structure.", "rev-vdW-DF2": -6.06, "r²SCAN+rVV10": -6.49, "optB88-vdW": -6.64, "BEEF-vdW": -5.69}, {"member": "R–SH → RS* + H*", "rev-vdW-DF2": -3.69, "r²SCAN+rVV10": -3.94, "optB88-vdW": -4.19, "BEEF-vdW": -3.28}], "agreement": {"margin": 0.1, "all methods": {"on_each_member's_sign": {"agree": 3, "disagree": 0}, "on_each_pair's_order": {"agree": 3, "disagree": 0}}, "r²SCAN+rVV10 against rev-vdW-DF2": {"on_each_member's_sign": {"agree": 3, "disagree": 0}, "on_each_pair's_order": {"agree": 3, "disagree": 0}, "mean_difference": -0.333, "mean_absolute_difference_as_percent_of_the_mean_size": 7.1, "mean_absolute_difference_in_changes_between_members_as_percent_of_their_mean_size": 7.6}, "optB88-vdW against rev-vdW-DF2": {"on_each_member's_sign": {"agree": 3, "disagree": 0}, "on_each_pair's_order": {"agree": 3, "disagree": 0}, "mean_difference": -0.543, "mean_absolute_difference_as_percent_of_the_mean_size": 11.6, "mean_absolute_difference_in_changes_between_members_as_percent_of_their_mean_size": 3.4}, "BEEF-vdW against rev-vdW-DF2": {"on_each_member's_sign": {"agree": 3, "disagree": 0}, "on_each_pair's_order": {"agree": 3, "disagree": 0}, "mean_difference": 0.373, "mean_absolute_difference_as_percent_of_the_mean_size": 7.9, "mean_absolute_difference_in_changes_between_members_as_percent_of_their_mean_size": 3.0}}}, {"quantity": "the change of work function, in eV", "methods_and_checks": ["Plane-wave PAW DFT in VASP 6.6.1, at 0 K with no vibrations. rev-vdW-DF2 relaxed the structures, and r²SCAN+rVV10, optB88-vdW and BEEF-vdW are single points on those. These calculations missed our marks against measured monolayers, as their changes of work function are off by 69 to 87%, mostly too negative, and their energies are unchecked. A second, harder search of 55 random layers found a packing over 0.1 eV lower for 3 of them, by up to 0.3 eV (16%). It moved their changes of work function, which depend strongly on the packing, by about 0.14 eV (12%) on average, and by up to 1.6 eV."], "members": [{"member": "R–COOH → RCOO* + H*", "rev-vdW-DF2": -0.79, "r²SCAN+rVV10": -0.76, "optB88-vdW": -0.79, "BEEF-vdW": -0.69}, {"member": "R–PO(OH)₂ → RPO₃H* + H*", "note": "Protons moved as it relaxed. In each cell the molecules have given 2 to the face, where by the equation they give 1. The values are of the relaxed structure.", "rev-vdW-DF2": 1.11, "r²SCAN+rVV10": 1.24, "optB88-vdW": 1.14, "BEEF-vdW": 1.3}, {"member": "R–SH → RS* + H*", "rev-vdW-DF2": 0.64, "r²SCAN+rVV10": 0.72, "optB88-vdW": 0.65, "BEEF-vdW": 0.75}], "agreement": {"margin": 0.3, "all methods": {"on_each_member's_sign": {"agree": 3, "disagree": 0}, "on_each_pair's_order": {"agree": 3, "disagree": 0}}, "r²SCAN+rVV10 against rev-vdW-DF2": {"on_each_member's_sign": {"agree": 3, "disagree": 0}, "on_each_pair's_order": {"agree": 3, "disagree": 0}, "mean_difference": 0.08, "mean_absolute_difference_as_percent_of_the_mean_size": 9.4, "mean_absolute_difference_in_changes_between_members_as_percent_of_their_mean_size": 5.3}, "optB88-vdW against rev-vdW-DF2": {"on_each_member's_sign": {"agree": 3, "disagree": 0}, "on_each_pair's_order": {"agree": 3, "disagree": 0}, "mean_difference": 0.0133, "mean_absolute_difference_as_percent_of_the_mean_size": 1.6, "mean_absolute_difference_in_changes_between_members_as_percent_of_their_mean_size": 1.6}, "BEEF-vdW against rev-vdW-DF2": {"on_each_member's_sign": {"agree": 3, "disagree": 0}, "on_each_pair's_order": {"agree": 3, "disagree": 0}, "mean_difference": 0.133, "mean_absolute_difference_as_percent_of_the_mean_size": 15.7, "mean_absolute_difference_in_changes_between_members_as_percent_of_their_mean_size": 4.7}}}]}